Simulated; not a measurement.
{"material": "amorphous Ge₂₉As₁₃Sb₁₃Te₄₅", "family": "chalcogenide glasses", "design": {"Ge": 29, "As": 13, "Sb": 13, "Si": 0, "Ga": 0, "chalcogens": {"Te": 100}}, "nominal_atomic_percent": {"Ge": 29, "As": 13, "Sb": 13, "Te": 45.0}, "method": "One small cell of this glass, which a learned potential quenched from the melt. r²SCAN-D3 in the DFT code relaxed the atoms without spin, in a cell whose volume the potential had set, and HSE06 was run on the result. A gap lies between a cell's highest filled and lowest empty levels at Γ. The gap without tail states leaves about four orbitals per hundred atoms out of each band. The formation energy is from the elements' crystals, with no correction. The quench is many orders of magnitude faster than any real melt's, and the glass has no hydrogen or pores, so a deposited film may be denser or lighter. This composition may crystallise or unmix when it is really melted. In tests r²SCAN-D3 lowered the potential's resting cells by 20 to 75 meV/atom, so the potential's structures are approximate.", "check_against_measurements": "None of these values has been checked against measurements.", "atoms_in_the_cell": {"As": 11, "Ge": 23, "Sb": 11, "Te": 36}, "shows_crystalline_order": false, "formation_energy_ev_per_atom": 0.076, "r2scan_gap_ev": 0.483, "r2scan_gap_without_tail_states_ev": 0.95, "hse06_gap_ev": 0.704, "hse06_gap_without_tail_states_ev": 1.205, "relaxation": {"converged": true, "steps": 15, "energy_change_ev": -2.075, "largest_force_left_ev_per_angstrom": 0.043}, "structure_from_the_learned_potential": {"cubic_cell_side_angstrom": 13.667, "positions_angstrom": {"As": [[8.388, 1.524, 1.166], [2.373, 10.761, 5.452], [13.333, 7.398, 11.201], [10.396, 13.362, 4.508], [1.44, 10.252, 9.354], [12.977, 8.963, 9.335], [0.752, 2.066, 1.008], [11.414, 3.174, 2.775], [2.406, 0.468, 0.053], [0.978, 5.809, 2.083], [3.528, 12.022, 3.575]], "Ge": [[2.514, 5.515, 9.34], [11.718, 11.349, 5.148], [5.622, 3.912, 3.22], [11.322, 5.64, 7.512], [6.671, 11.297, 5.676], [8.839, 0.688, 6.347], [2.983, 4.857, 6.181], [7.146, 11.459, 0.989], [0.468, 13.06, 12.545], [12.369, 9.684, 3.363], [10.983, 7.256, 11.94], [2.295, 3.721, 2.076], [2.803, 8.165, 9.646], [7.566, 2.36, 3.331], [5.804, 0.493, 11.926], [12.181, 12.915, 0.614], [4.527, 11.025, 7.017], [1.173, 9.409, 3.655], [5.453, 2.852, 9.018], [12.202, 1.326, 4.201], [9.995, 9.561, 12.461], [12.745, 5.146, 3.536], [6.51, 8.022, 12.832]], "Sb": [[9.126, 6.073, 10.432], [13.075, 1.833, 6.693], [11.111, 7.329, 3.872], [10.858, 0.594, 10.28], [8.827, 5.766, 1.474], [13.42, 3.218, 12.148], [9.639, 12.953, 1.906], [0.203, 13.581, 2.661], [10.268, 10.156, 7.125], [5.61, 5.892, 6.648], [6.139, 11.8, 10.631]], "Te": [[0.304, 12.182, 6.289], [5.477, 10.323, 3.375], [11.461, 5.808, 0.355], [9.544, 3.642, 4.555], [12.167, 10.258, 0.752], [8.809, 12.125, 12.473], [7.966, 8.673, 10.585], [10.627, 2.424, 8.072], [5.975, 0.43, 0.936], [5.381, 5.477, 9.663], [1.578, 10.776, 11.895], [8.385, 8.634, 1.102], [7.493, 2.019, 10.72], [5.08, 10.594, 13.01], [8.364, 12.299, 8.023], [4.566, 4.116, 0.844], [6.296, 6.352, 3.791], [2.572, 5.04, 11.992], [10.706, 2.477, 12.357], [3.423, 1.558, 11.567], [3.34, 7.728, 12.248], [7.487, 5.236, 12.645], [5.026, 8.872, 8.404], [12.369, 7.965, 6.348], [3.366, 2.848, 4.357], [6.84, 3.398, 6.776], [13.512, 4.594, 6.036], [2.41, 7.088, 3.816], [8.454, 9.25, 5.229], [2.694, 2.99, 8.195], [2.227, 10.73, 1.656], [6.604, 0.311, 4.772], [11.446, 10.794, 10.354], [0.085, 0.875, 10.347], [4.142, 12.892, 8.759], [13.102, 5.279, 9.641]]}}, "structure_relaxed_by_dft": {"cubic_cell_side_angstrom": 13.667, "positions_angstrom": {"As": [[8.284, 1.465, 1.006], [2.202, 10.562, 5.631], [13.272, 7.438, 11.237], [10.413, 13.324, 4.351], [1.417, 10.355, 9.433], [12.966, 9.072, 9.447], [0.606, 2.204, 0.845], [11.357, 3.059, 2.79], [2.178, 0.521, 13.63], [0.841, 5.922, 2.16], [3.337, 11.839, 3.764]], "Ge": [[3.043, 6.043, 9.012], [11.512, 11.201, 5.184], [5.459, 3.818, 2.834], [11.436, 5.45, 7.646], [6.673, 11.221, 5.399], [8.768, 0.761, 6.084], [3.432, 5.114, 6.634], [7.046, 11.457, 0.827], [0.26, 13.065, 12.446], [12.206, 9.451, 3.442], [11.035, 7.212, 12.251], [2.181, 3.832, 1.861], [2.97, 8.437, 9.777], [7.418, 2.269, 3.169], [5.603, 0.399, 11.859], [12.266, 12.838, 0.808], [4.527, 11.169, 6.897], [1.004, 9.241, 3.823], [5.742, 3.23, 9.061], [12.281, 1.235, 4.16], [9.957, 9.581, 12.582], [12.631, 5.098, 3.585], [6.539, 7.953, 12.941]], "Sb": [[9.147, 5.82, 10.923], [13.431, 1.751, 6.558], [10.909, 7.182, 4.125], [10.821, 0.6, 10.086], [8.632, 5.998, 1.933], [13.192, 3.528, 12.118], [9.64, 12.884, 1.685], [0.447, 0.09, 2.598], [10.065, 10.269, 7.305], [6.191, 6.062, 6.819], [6.11, 11.73, 10.551]], "Te": [[0.08, 11.973, 6.391], [5.281, 10.146, 3.375], [11.834, 5.389, 0.28], [9.376, 3.538, 4.452], [12.214, 10.158, 0.876], [8.707, 12.357, 12.375], [8.088, 8.489, 10.702], [10.927, 2.287, 7.744], [5.827, 0.4, 0.886], [5.71, 5.848, 9.683], [1.693, 10.956, 11.942], [8.392, 8.757, 1.284], [7.359, 1.875, 10.657], [5.122, 10.403, 12.901], [8.434, 12.499, 7.948], [4.374, 4.264, 0.476], [6.221, 6.24, 3.461], [2.666, 5.043, 11.508], [10.55, 2.66, 12.045], [3.186, 1.448, 11.408], [3.316, 7.632, 12.342], [7.561, 4.935, 13.13], [5.12, 9.079, 8.394], [12.234, 7.911, 6.557], [3.293, 2.903, 4.035], [7.535, 3.593, 7.193], [13.591, 4.617, 6.071], [2.296, 6.979, 4.071], [8.263, 9.089, 5.455], [3.406, 2.759, 7.892], [1.875, 10.726, 1.851], [6.391, 0.432, 4.693], [11.566, 10.889, 10.641], [0.014, 0.81, 10.217], [4.06, 12.867, 8.804], [13.419, 5.392, 9.544]]}}, "run_times": ["a learned potential's quench at 0.5 K/ps in LAMMPS, 4 melts to a run, 4 runs (400 atoms): 5,782 to 7,495 s each on 4 vCPUs (AMD EPYC).", "a learned potential's quench of 6 small cells in LAMMPS (78 atoms): 263 s on 4 vCPUs (AMD EPYC).", "r²SCAN-D3 relaxation, 6 runs (78 to 81 atoms): 167 to 467 s each on 16 vCPUs (AMD EPYC, Intel Xeon).", "r²SCAN-D3 single point, 6 runs (78 to 81 atoms): 10 to 46 s each on 16 vCPUs (AMD EPYC, Intel Xeon).", "HSE06 single point, 6 runs (78 to 81 atoms): 29 to 73 s each on 16 vCPUs (AMD EPYC, Intel Xeon)."]}